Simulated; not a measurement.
{"series": "Pairs of Mg on a site of Zr with a defect on a site of Zr in monoclinic ZrO2, at the charge -1", "what_changes": "the partner", "about": "These values are gathered from the members' own records, and the series may have further members that aren't given here. A pair of members is compared in the methods that have both. The methods disagree on it if two put it in opposite orders, each by more than any stated margin, and it's otherwise too close to tell if one is within that margin. Signs are counted likewise. A percentage is null where the mean size is within the margin. Agreement between methods doesn't show that they're right.", "quantities": [{"quantity": "the relaxation volume with the Fermi level tied to the valence band's edge, in Å³", "methods_and_checks": ["Plane-wave PAW DFT, from supercells' stresses, with each method on its own lattice. Against measurements, and as a share of their mean size, HSE06 missed the volumes of 12 dopants in Si, Ge, GaAs and diamond by 20% on average, the pressure shifts of 16 levels in Si, Ge, GaAs and InP by 19%, and the traceless dipoles of 6 defects in Si and diamond by 26%, with every clear sign right. Most of those levels' shifts are largely the band's own. No other host was checked, and so no oxide or nitride."], "members": [{"member": "Nb on a site of Zr", "HSE06": -4.1, "DD-r²SCAN": -3.2, "r²SCAN": -3.3}, {"member": "Sc on a site of Zr", "HSE06": -1.9, "DD-r²SCAN": 0.4, "r²SCAN": 0.2}, {"member": "Ta on a site of Zr", "HSE06": -3.9, "DD-r²SCAN": -2.8, "r²SCAN": -2.9}, {"member": "Y on a site of Zr", "HSE06": 4.8, "DD-r²SCAN": 7.9, "r²SCAN": 7.9}], "agreement": {"margin": 0.7, "all methods": {"on_each_member's_sign": {"agree": 3, "disagree": 0, "too_close_to_tell": 1}, "on_each_pair's_order": {"agree": 5, "disagree": 0, "too_close_to_tell": 1}}, "DD-r²SCAN against HSE06": {"on_each_member's_sign": {"agree": 3, "disagree": 0, "too_close_to_tell": 1}, "on_each_pair's_order": {"agree": 5, "disagree": 0, "too_close_to_tell": 1}, "mean_difference": 1.85, "mean_absolute_difference_as_percent_of_the_mean_size": 50.3, "mean_absolute_difference_in_changes_between_members_as_percent_of_their_mean_size": 27.2}, "r²SCAN against HSE06": {"on_each_member's_sign": {"agree": 3, "disagree": 0, "too_close_to_tell": 1}, "on_each_pair's_order": {"agree": 5, "disagree": 0, "too_close_to_tell": 1}, "mean_difference": 1.75, "mean_absolute_difference_as_percent_of_the_mean_size": 47.6, "mean_absolute_difference_in_changes_between_members_as_percent_of_their_mean_size": 27.9}}}]}